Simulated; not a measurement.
{"title": "Ordered monolayers of R–PO(OH)₂ (R = pentafluorophenyl) on bare Cu(100)", "method": "Plane-wave PAW DFT in VASP 6.6.1, at 0 K with no vibrations. rev-vdW-DF2 relaxed the structures, and r²SCAN+rVV10, optB88-vdW and BEEF-vdW are single points on those. The three vdW-DFs use VASP's recommended PAW datasets at 500 eV, and r²SCAN+rVV10 harder ones at 600 eV. The single points have real-space projectors, a dipole correction and on a metal a finer mesh of k-points than the relaxations. Smearing is Gaussian, of 0.15 eV on a metal and otherwise 0.03, and energies are extrapolated to none. At each density, rigid molecules with extended chains were packed from random starts, the learned potential PET-MAD-S with D3 relaxed and varied the best of those, and DFT relaxed the lowest few. The free molecule is the lowest of up to four conformers, with its chain extended. A second search on the potential began from the lowest arrangements of the heads and their protons that it had found with ethyl tails.", "known_errors": "This kind of calculation missed our marks against measured monolayers, each of which was compared at its measured density, or else at the one with the lowest energy per molecule. For 33 layers the change of work function was off by 0.5 to 0.6 eV (69 to 87%, by the functional), mostly too negative, which is about as poor as guessing one value. Only 8 of those were measured from a clean face, and there rev-vdW-DF2 was off by 0.4 eV (56%). The tilts of 22 were off by 23° (109%), mostly too large. The thicknesses of 13 were off by 18%, and the densities of 18 by 19%, both mostly too small. The energies are unchecked. A second, harder search of 55 random layers found a packing over 0.1 eV lower for 3 of them, by up to 0.3 eV (16%). It moved their changes of work function, which depend strongly on the packing, by about 0.14 eV (12%) on average, and by up to 1.6 eV. Finer k-points moved 16 layers' energies by at most 0.02 eV (0.3% on average). The layer is a perfect crystal with at most three molecules in its cell, on a flat face. So small a cell can space the heads unevenly, which overstates a layer's crowding. A real layer has disordered chains, domains and pinholes, and may rebuild the face, as thiolates do on Cu, Ag and Au by binding adatoms. The search started from the stated form of the head, with acidic protons free to move, so another form may be lower. No barrier to forming the layer, or to its falling apart, was calculated. The energies leave out the entropy that a gas loses on binding, and any solvent, so they don't by themselves say which density forms. ", "face": {"name": "bare Cu(100)", "made": "The slab was cut from the bulk crystal, with 4 atomic layers. The lowest 2 are held at the bulk's places. It keeps the lattice constants of r²SCAN+rVV10, and was relaxed again in each layer's own cell."}, "molecule": {"formula": "C₆H₂F₅O₃P", "smiles": "OP(=O)(O)c1c(F)c(F)c(F)c(F)c1F", "R": "pentafluorophenyl"}, "equation": "R–PO(OH)₂ → RPO₃H* + ½ H₂", "notation": "* marks what is on the face, and a negative energy is downhill from the clean face and the gas. A tilt is from the face's normal, and the thickness runs from the clean face's highest atom to each molecule's highest, both other than H, and is averaged over the cell's molecules. The change of work function is that of the vacuum level over the face, against that under the slab.", "layers": [{"molecules_per_nm²": 3.94, "area_per_molecule_Å²": 25.4, "molecules_in_the_cell": 2, "k_points": "8×4", "energy_of_the_equation_per_molecule_eV": {"rev-vdW-DF2": -2.07, "r²SCAN+rVV10": -2.47, "optB88-vdW": -2.42, "BEEF-vdW": -1.63}, "energy_per_area_in_rev-vdW-DF2_eV_per_nm²": -8.2, "change_of_work_function_eV": {"rev-vdW-DF2": -0.07, "r²SCAN+rVV10": -0.15, "optB88-vdW": -0.03, "BEEF-vdW": 0.14}, "work_function_of_the_clean_slab_eV": {"rev-vdW-DF2": 4.84, "r²SCAN+rVV10": 4.69, "optB88-vdW": 4.86, "BEEF-vdW": 4.77}, "tilt_of_each_tail_degrees": [17, 17], "thickness_Å": 8.3, "each_molecule's_bonds_to_the_face_Å": ["O–Cu 2.11, O–Cu 2.18, O–Cu 2.24, O–Cu 2.32", "O–Cu 2.11, O–Cu 2.18, O–Cu 2.23, O–Cu 2.30"], "packings_relaxed_with_the_potential": 234, "DFT's_other_packings_above_it_eV_per_molecule": [0.04, 0.06]}, {"molecules_per_nm²": 3.16, "area_per_molecule_Å²": 31.7, "molecules_in_the_cell": 2, "k_points": "3×8", "energy_of_the_equation_per_molecule_eV": {"rev-vdW-DF2": -1.95, "r²SCAN+rVV10": -2.35, "optB88-vdW": -2.25, "BEEF-vdW": -1.52}, "energy_per_area_in_rev-vdW-DF2_eV_per_nm²": -6.2, "change_of_work_function_eV": {"rev-vdW-DF2": -0.07, "r²SCAN+rVV10": -0.14, "optB88-vdW": -0.03, "BEEF-vdW": 0.13}, "work_function_of_the_clean_slab_eV": {"rev-vdW-DF2": 4.81, "r²SCAN+rVV10": 4.65, "optB88-vdW": 4.82, "BEEF-vdW": 4.73}, "tilt_of_each_tail_degrees": [17, 17], "thickness_Å": 8.3, "each_molecule's_bonds_to_the_face_Å": ["O–Cu 2.08, O–Cu 2.17, O–Cu 2.27, O–Cu 2.38", "O–Cu 2.05, O–Cu 2.13, O–Cu 2.37"], "packings_relaxed_with_the_potential": 237, "DFT's_other_packings_above_it_eV_per_molecule": [0.03, 0.06]}, {"molecules_per_nm²": 2.63, "area_per_molecule_Å²": 38.0, "molecules_in_the_cell": 1, "k_points": "8×6", "energy_of_the_equation_per_molecule_eV": {"rev-vdW-DF2": -1.83, "r²SCAN+rVV10": -2.23, "optB88-vdW": -2.07, "BEEF-vdW": -1.38}, "energy_per_area_in_rev-vdW-DF2_eV_per_nm²": -4.8, "change_of_work_function_eV": {"rev-vdW-DF2": -0.16, "r²SCAN+rVV10": -0.23, "optB88-vdW": -0.12, "BEEF-vdW": 0.02}, "work_function_of_the_clean_slab_eV": {"rev-vdW-DF2": 4.81, "r²SCAN+rVV10": 4.66, "optB88-vdW": 4.83, "BEEF-vdW": 4.74}, "tilt_of_each_tail_degrees": [16], "thickness_Å": 8.3, "each_molecule's_bonds_to_the_face_Å": ["O–Cu 2.10, O–Cu 2.18, O–Cu 2.24, O–Cu 2.36"], "packings_relaxed_with_the_potential": 219, "DFT's_other_packings_above_it_eV_per_molecule": [0.01, 0.01, 0.08]}], "between_the_densities": {"molecules_per_nm²_with_the_lowest_energy_per_molecule": {"rev-vdW-DF2": 3.94, "r²SCAN+rVV10": 3.94, "optB88-vdW": 3.94, "BEEF-vdW": 3.94}, "one_density_is_within_0.05_eV_of_the_lowest_in_every_method": true, "energy_of_each_added_molecule_eV": {"from 2.63 to 3.16 per nm²": {"rev-vdW-DF2": -2.6, "r²SCAN+rVV10": -2.9, "optB88-vdW": -3.1, "BEEF-vdW": -2.2}, "from 3.16 to 3.94 per nm²": {"rev-vdW-DF2": -2.5, "r²SCAN+rVV10": -3.0, "optB88-vdW": -3.1, "BEEF-vdW": -2.1}}, "note": "An added molecule's energy is a small difference between two layers, which magnifies their errors several times."}, "structure_of_one_layer": {"molecules_per_nm²": 3.94, "cell_Å": [[5.035, 0.0, 0.0], [0.0, 10.07, 0.0], [0.0, 0.0, 30.0]], "atoms_Å": ["Cu 1.26 1.26 1.00 held", "Cu 2.52 2.52 2.78 held", "Cu 3.74 3.77 4.65", "Cu -0.05 5.00 6.39", "Cu 1.26 3.78 1.00 held", "Cu 2.52 5.04 2.78 held", "Cu 3.77 6.29 4.62", "Cu 0.05 7.54 6.44", "Cu 1.26 6.29 1.00 held", "Cu 2.52 7.55 2.78 held", "Cu 3.80 8.82 4.62", "Cu 0.05 -0.04 6.39", "Cu 1.26 8.81 1.00 held", "Cu 2.52 0.00 2.78 held", "Cu 3.78 1.27 4.65", "Cu -0.05 2.50 6.44", "Cu 3.78 1.26 1.00 held", "Cu 0.00 2.52 2.78 held", "Cu 1.24 3.79 4.62", "Cu 2.46 5.05 6.46", "Cu 3.78 3.78 1.00 held", "Cu 0.00 5.04 2.78 held", "Cu 1.26 6.30 4.65", "Cu 2.54 7.59 6.44", "Cu 3.78 6.29 1.00 held", "Cu 0.00 7.55 2.78 held", "Cu 1.29 8.80 4.65", "Cu 2.58 0.01 6.46", "Cu 3.78 8.81 1.00 held", "Cu 0.00 0.00 2.78 held", "Cu 1.27 1.25 4.62", "Cu 2.49 2.55 6.44", "O 0.13 0.09 8.71", "P 1.32 1.12 8.96", "O 1.11 2.43 8.20", "O 2.60 0.37 8.61", "C 1.32 1.53 10.73", "C 0.40 1.05 11.66", "F -0.57 0.16 11.31", "C 0.41 1.44 13.00", "F -0.49 0.95 13.87", "C 1.37 2.35 13.43", "F 1.40 2.75 14.71", "C 2.31 2.85 12.53", "F 3.25 3.72 12.95", "C 2.27 2.43 11.20", "F 3.22 2.92 10.36", "H 4.18 0.33 8.84", "O -2.60 5.40 8.61", "P -1.32 6.15 8.96", "O -1.12 7.47 8.19", "O -0.13 5.13 8.68", "C -1.28 6.55 10.72", "C -0.35 6.06 11.64", "F 0.60 5.17 11.27", "C -0.33 6.47 12.97", "F 0.59 5.96 13.82", "C -1.27 7.39 13.43", "F -1.26 7.79 14.71", "C -2.22 7.89 12.54", "F -3.14 8.78 12.98", "C -2.22 7.47 11.22", "F -3.18 7.96 10.40", "H 0.86 5.37 8.83"]}, "run_times": ["rev-vdW-DF2 relaxation of a molecule in VASP, with the learned potential PET-MAD-S choosing the steps, 3 runs (17 atoms): 539 to 805 s each on 32 vCPUs (AMD EPYC).", "single points of a molecule in VASP, in rev-vdW-DF2, optB88-vdW, BEEF-vdW (17 atoms): 425 s on 32 vCPUs (AMD EPYC).", "single points of a molecule in VASP, in r²SCAN+rVV10 (17 atoms): 292 s on 32 vCPUs (AMD EPYC).", "rev-vdW-DF2 relaxation of a molecule in VASP, with the learned potential PET-MAD-S choosing the steps (2 atoms): 160 s on 8 vCPUs (AMD EPYC).", "single points of a molecule in VASP, in rev-vdW-DF2, optB88-vdW, BEEF-vdW (2 atoms): 206 s on 8 vCPUs (AMD EPYC).", "single points of a molecule in VASP, in r²SCAN+rVV10 (2 atoms): 183 s on 8 vCPUs (AMD EPYC).", "search over packings with the learned potential PET-MAD-S and D3, 12 runs (56 to 72 atoms): 283 to 666 s each on 32 vCPUs (AMD EPYC, Intel Xeon).", "rev-vdW-DF2 relaxation in VASP, with the learned potential PET-MAD-S choosing the steps, 6 runs (64 to 72 atoms): 1,416 to 7,860 s each on 32 vCPUs (AMD EPYC, Intel Xeon).", "rev-vdW-DF2 relaxation in VASP, with the learned potential PET-MAD-S choosing the steps, 15 runs (24 to 40 atoms): 678 to 3,734 s each on 16 vCPUs (AMD EPYC, Intel Xeon).", "single points in VASP, in rev-vdW-DF2, optB88-vdW, BEEF-vdW, 5 runs (64 to 72 atoms): 1,958 to 4,230 s each on 32 vCPUs (AMD EPYC, Intel Xeon).", "single points in VASP, in rev-vdW-DF2, optB88-vdW, BEEF-vdW, 11 runs (24 to 40 atoms): 1,392 to 4,664 s each on 16 vCPUs (AMD EPYC, Intel Xeon).", "single points in VASP, in r²SCAN+rVV10, 6 runs (24 to 72 atoms): 797 to 3,410 s each on 32 vCPUs (AMD EPYC, Intel Xeon).", "single points in VASP, in rev-vdW-DF2, with spin, 2 runs (64 to 72 atoms): 478 to 1,208 s each on 32 vCPUs (AMD EPYC, Intel Xeon).", "search over packings with the learned potential PET-MAD-S and D3, 6 runs (36 to 40 atoms): 164 to 357 s each on 16 vCPUs (AMD EPYC, Intel Xeon).", "single points in VASP, in rev-vdW-DF2, with spin (40 atoms): 777 s on 16 vCPUs (Intel Xeon)."]}